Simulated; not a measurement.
{"formula": "Ba2SrB6O12", "space_group": "R-3c", "property": "phonon spectrum", "method": {"name": "harmonic phonons by finite displacements in r²SCAN", "program": "The DFT code for the forces and phonopy 4.13 for the interpolation, with our own scripts for the force constants and sums", "known_error": "In our tests of r²SCAN on insulators without moments, the highest optical frequency at Γ, without any longitudinal shift, was typically 1.3% from the measured one (91 crystals) and the entropy at 298 K 1.2% (62), with nine in ten within about 6 and 4%, but one soft polar mode was 30% too low."}, "notes": ["The force constants are from frozen waves at 4 distinct wavevectors, on a superlattice that is at least 14 Å across.", "The LO–TO splitting is from Born charges and ε∞ found by perturbation theory with r²SCAN.", "The sums over the modes are given whether or not the crystal survives to each temperature, and leave out anharmonicity and thermal expansion.", "An instability between the calculated wavevectors could be missed, as could a weak one to a uniform strain.", "The Debye temperature is that of a Debye spectrum with the same mean frequency, and can lie far from the usual one, which rests on the sound waves.", "The dispersion's lines are in the reciprocal axes of the conventional cell, and run from Γ up to the wave that doubles the primitive cell. A point with * is interpolated, which is least sure for the lowest branches, and can make a real mode imaginary. At ζ = 0 the longitudinal modes have their shift for that direction. Only the lowest and the highest modes are listed, and … stands for the rest.", "Wavevectors q are in the reciprocal axes of the conventional cell.", "The remaining notes are on the crystal's structure and ground state.", "The gap in r²SCAN is typically 20 to 30% too narrow, by our tests."], "structure": {"cell": {"a": 7.206, "c": 37.129}, "sites": [["Ba", "12c", 0, 0, 0.148], ["Sr", "6a", 0, 0, 0.25], ["B", "36f", 0.0398, 0.2146, 0.4599], ["O", "36f", 0.0063, 0.2612, 0.7954], ["O", "36f", 0.0381, 0.2077, 0.5412]], "relaxed_in": "r²SCAN", "starting_structure": "a guess, made by putting other elements into another crystal's structure, and relaxing or resizing it with learned potentials"}, "values": {"has_imaginary_modes": false, "highest_frequency_cm-1": 1539, "optical_frequencies_at_gamma_cm-1": [37, 37, 54, 54, 74, 80, 88, 94, 94, 100, 100, 101, 101, 106, 112, 112, 115, 116, 116, 121, 121, 127, 130, 130, 137, 138, 138, 139, 139, 146, 160, 162, 162, 162, 164, 164, 175, 197, 197, 209, 218, 221, 221, 229, 229, 244, 244, 250, 306, 306, 308, 400, 400, 402, 402, 403, 403, 405, 405, 481, 481, 483, 483, 484, 484, 486, 486, 604, 608, 610, 612, 632, 637, 637, 642, 681, 681, 691, 691, 702, 702, 708, 710, 710, 741, 754, 761, 776, 776, 778, 778, 965, 965, 966, 966, 970, 970, 971, 971, 1117, 1118, 1118, 1118, 1228, 1228, 1239, 1239, 1250, 1250, 1262, 1262, 1409, 1409, 1412, 1412, 1420, 1420, 1424, 1424, 1507, 1520, 1528, 1536], "frequencies_at_zone_boundary_cm-1": {"q = (0, 0, 3/2)": [19, 19, 19, 19, 45, 45, 75, 75, 75, 75, 87, 87, 101, 101, 101, 101, 115, 115, 115, 115, 118, 118, 126, 126, 126, 126, 132, 132, 139, 139, 139, 139, 155, 155, 163, 163, 163, 163, 169, 169, 206, 206, 206, 206, 215, 215, 239, 239, 239, 239, 306, 306, 307, 307, 401, 401, 401, 401, 404, 404, 404, 404, 481, 481, 481, 481, 485, 485, 485, 485, 605, 605, 612, 612, 634, 634, 640, 640, 685, 685, 685, 685, 707, 707, 707, 707, 744, 744, 758, 758, 776, 776, 778, 778, 965, 965, 965, 965, 971, 971, 971, 971, 1118, 1118, 1118, 1118, 1232, 1232, 1232, 1232, 1257, 1257, 1257, 1257, 1410, 1410, 1410, 1410, 1422, 1422, 1422, 1422, 1512, 1512, 1533, 1533], "q = (0, 1/2, 1)": [31, 57, 67, 67, 71, 74, 74, 80, 84, 87, 89, 92, 95, 98, 100, 101, 113, 114, 114, 116, 118, 121, 126, 131, 132, 133, 135, 140, 142, 143, 147, 152, 153, 157, 159, 161, 161, 165, 172, 178, 182, 185, 209, 215, 224, 226, 240, 242, 245, 251, 263, 263, 270, 276, 401, 402, 402, 405, 409, 415, 415, 421, 476, 477, 478, 479, 483, 483, 484, 485, 607, 607, 611, 611, 631, 632, 633, 634, 681, 685, 690, 694, 702, 703, 706, 711, 718, 723, 751, 751, 776, 776, 778, 778, 966, 967, 968, 970, 972, 972, 973, 975, 1118, 1118, 1118, 1118, 1228, 1240, 1245, 1251, 1257, 1271, 1279, 1298, 1409, 1410, 1415, 1418, 1432, 1439, 1456, 1488, 1519, 1521, 1534, 1538], "q = (1/2, 0, 1/2)": [46, 46, 67, 67, 71, 71, 78, 78, 86, 86, 90, 90, 95, 95, 104, 104, 109, 109, 118, 118, 121, 121, 130, 130, 134, 134, 136, 136, 140, 140, 149, 149, 154, 154, 158, 158, 165, 165, 174, 174, 186, 186, 212, 212, 225, 225, 244, 244, 245, 245, 263, 263, 274, 274, 400, 400, 406, 406, 409, 409, 420, 420, 476, 476, 479, 479, 483, 483, 485, 485, 607, 607, 611, 611, 632, 632, 634, 634, 686, 686, 686, 686, 707, 707, 708, 708, 720, 720, 751, 751, 776, 776, 778, 778, 967, 967, 968, 968, 972, 972, 974, 974, 1118, 1118, 1118, 1118, 1233, 1233, 1246, 1246, 1264, 1264, 1291, 1291, 1411, 1411, 1414, 1414, 1433, 1433, 1475, 1475, 1520, 1520, 1537, 1537]}, "dispersion_cm-1": {"(ζ, 0, 0)": {"ζ = 0": [0, 0, 0, 37, 37, 54, 54, 74, 80, 88, 94, 94, 100, 100, 101, 102, 106, 112, 112, 115, 116, 121, 121, "…", 1507, 1516, 1520, 1528, 1536], "ζ = 3/4*": [33, 42, 51, 53, 68, 69, 74, 79, 84, 85, 88, 91, 95, 99, 102, "…", 1474, 1515, 1518, 1533, 1535], "ζ = 3/2": [31, 57, 67, 67, 71, 74, 74, 80, 84, 87, 89, 92, 95, 98, 101, "…", 1488, 1519, 1521, 1534, 1538]}, "(ζ, ζ, 0)": {"ζ = 0": [0, 0, 0, 37, 37, 54, 54, 74, 80, 88, 94, 94, 100, 100, 101, 102, 106, 112, 112, 115, 116, 121, 121, "…", 1507, 1516, 1520, 1528, 1536], "ζ = 1/3*": [47, 47, 56, 58, 75, 77, 79, 81, 87, 87, 90, 90, 95, 96, 109, 111, "…", 1474, 1519, 1520, 1537, 1537], "ζ = 1/2": [31, 57, 67, 67, 71, 74, 74, 80, 84, 87, 89, 92, 95, 98, 101, "…", 1488, 1519, 1521, 1534, 1538]}, "(0, 0, ζ)": {"ζ = 0": [0, 0, 0, 37, 37, 54, 54, 74, 80, 88, 94, 94, 100, 100, 101, 101, 112, 112, 115, 116, 116, 121, 121, 124, 127, "…", 1424, 1424, 1508, 1520, 1528, 1536], "ζ = 3/4*": [9, 9, 23, 30, 30, 62, 62, 63, 85, 87, 87, 88, 100, 100, 103, 103, 111, 111, 116, 117, 117, 121, 121, 121, 129, "…", 1424, 1424, 1509, 1517, 1530, 1535], "ζ = 3/2": [19, 19, 19, 19, 45, 45, 75, 75, 75, 75, 87, 87, 101, 101, 101, 101, 115, 115, 115, 115, 118, 118, 126, 126, 126, 126, 132, 132, 139, 139, 139, 139, 155, 155, 163, 163, 163, 163, 169, 169, 206, 206, 206, 206, 215, 215, "…", 1257, 1257, 1257, 1257, 1410, 1410, 1410, 1410, 1422, 1422, 1422, 1422, 1512, 1512, 1533, 1533]}}, "density_of_states": {"bin_width_cm-1": 100, "percent_of_modes": [11, 22, 10, 0, 13, 0, 10, 10, 0, 6, 0, 3, 6, 0, 6, 3]}, "mean_frequency_cm-1": 567, "mean_frequency_by_element_cm-1": {"Ba": 96, "Sr": 144, "B": 908, "O": 511}, "debye_temperature_of_the_mean_frequency_K": 1088, "widest_gap_cm-1": 187, "branch_groups": [{"branches": 54, "range_cm-1": [0, 308], "kinetic_energy_percent": {"O": 57, "Ba": 22, "Sr": 11}}, {"branches": 8, "range_cm-1": [400, 421], "kinetic_energy_percent": {"O": 98}}, {"branches": 8, "range_cm-1": [476, 486], "kinetic_energy_percent": {"O": 79, "B": 21}}, {"branches": 4, "range_cm-1": [604, 614], "kinetic_energy_percent": {"O": 68, "B": 32}}, {"branches": 4, "range_cm-1": [630, 642], "kinetic_energy_percent": {"O": 74, "B": 26}}, {"branches": 4, "range_cm-1": [681, 694], "kinetic_energy_percent": {"B": 85, "O": 15}}, {"branches": 8, "range_cm-1": [702, 761], "kinetic_energy_percent": {"B": 76, "O": 24}}, {"branches": 4, "range_cm-1": [776, 778], "kinetic_energy_percent": {"O": 98}}, {"branches": 8, "range_cm-1": [965, 975], "kinetic_energy_percent": {"O": 86, "B": 14}}, {"branches": 4, "range_cm-1": [1117, 1118], "kinetic_energy_percent": {"B": 52, "O": 48}}, {"branches": 8, "range_cm-1": [1228, 1300], "kinetic_energy_percent": {"B": 67, "O": 33}}, {"branches": 10, "range_cm-1": [1409, 1522], "kinetic_energy_percent": {"B": 72, "O": 28}}, {"branches": 2, "range_cm-1": [1528, 1539], "kinetic_energy_percent": {"B": 75, "O": 25}}], "zero_point_energy_meV_per_atom": 105.5, "vibrational_free_energy_meV_per_atom": {"50 K": 105, "100 K": 103, "200 K": 93, "298 K": 78, "600 K": 1, "1000 K": -150}, "vibrational_entropy_J_per_K_mol_atoms": {"50 K": 1.9, "100 K": 5.9, "200 K": 12.6, "298 K": 18.0, "600 K": 30.5, "1000 K": 41.6}, "isochoric_heat_capacity_J_per_K_mol_atoms": {"50 K": 3.8, "100 K": 7.7, "200 K": 12.0, "298 K": 15.1, "600 K": 20.4, "1000 K": 22.9}, "isochoric_specific_heat_at_298_K_J_per_g_K": 0.511, "mean_on_site_force_constant_N_per_m": {"Ba": 91, "Sr": 134, "B": 655, "O": 389}, "rms_displacement_along_one_axis_at_298_K_Å": {"Ba": 0.106, "Sr": 0.101, "B": 0.107, "O": 0.125}, "rms_displacement_along_one_axis_at_0_K_Å": {"Ba": 0.039, "Sr": 0.042, "B": 0.058, "O": 0.065}, "rms_displacement_by_axis_at_298_K_Å": {"Ba": {"c": 0.126, "perpendicular to c": 0.094}, "Sr": {"c": 0.112, "perpendicular to c": 0.096}, "B": {"c": 0.135, "perpendicular to c": 0.09}, "O": {"c": 0.17, "perpendicular to c": 0.094}}}, "ground_state": {"method": "r²SCAN", "program": "dft", "energy_above_hull_meV_per_atom": 2, "magnetic_order": "none"}, "notes_on_the_results": {"notes": ["The optical frequencies at Γ are without the shift of the longitudinal modes, which takes none above the highest.", "The zone's boundary is listed only where a wave doubles the cell. The softest mode there has 46% of its kinetic energy on Ba, 32% on O, 12% on Sr and 10% on B, and moves the atoms mostly perpendicular to c."]}, "run_times": {"this_property": ["r²SCAN single point (42 atoms, 32 k-points): 22 s on 4 vCPUs (AMD EPYC).", "r²SCAN single point, 97 runs: from 12 s (42 atoms, 32 k-points) to 39 s (84 atoms, 16 k-points) on 16 vCPUs (AMD EPYC), summing to 43 min.", "r²SCAN DFPT permittivity and Born charges with their ground state (42 atoms, 25 k-points, further k-points of its own for the field's response): 18 s on 16 vCPUs (AMD EPYC).", "phonopy, phonon spectrum and thermal properties from given force constants (42 atoms): 31 s on 4 vCPUs (Intel Xeon).", "phonopy, phonon density of states from given force constants (42 atoms): 10 s on 4 vCPUs (Intel Xeon).", "phonopy, phonon dispersion from given force constants (42 atoms): 3 s on 4 vCPUs (Intel Xeon).", "Together these used 12 vCPU-hours."]}}